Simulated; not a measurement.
{"material": "amorphous Si₈₁Mg₁₉ oxynitride with 18% N", "family": "silicate, aluminate and oxynitride glasses", "design": {"Al": 0, "Mg": 19, "Sr": 0, "La": 0, "Y": 0, "Sc": 0, "Ta": 0, "Ti": 0, "nitrogen": 18}, "nominal_atomic_percent": {"Si": 30.45, "Mg": 7.14, "O": 51.18, "N": 11.23}, "method": "One small cell of this glass, which a learned potential quenched from the melt. r²SCAN in the DFT code relaxed the atoms without spin, in a cell whose volume the potential had set, and HSE06 was run on the result. A gap lies between a cell's highest filled and lowest empty levels at Γ, so tail and defect states count. The formation energy is from the elements' crystals and O₂ and N₂ molecules, with no correction. The quench is many orders of magnitude faster than any real melt's, and the glass has no hydrogen or pores, so a deposited film may be denser or lighter. This composition may crystallise, unmix or lose nitrogen when it is really melted.", "check_against_measurements": "None of these values has been checked against measurements.", "atoms_in_the_cell": {"Mg": 6, "N": 10, "O": 41, "Si": 25}, "shows_crystalline_order": false, "formation_energy_ev_per_atom": -2.519, "r2scan_gap_ev": 4.116, "hse06_gap_ev": 5.061, "relaxation": {"converged": true, "steps": 5, "energy_change_ev": -0.084, "largest_force_left_ev_per_angstrom": 0.042}, "structure_from_the_learned_potential": {"cubic_cell_side_angstrom": 10.265, "positions_angstrom": {"Mg": [[3.306, 4.977, 9.018], [6.624, 1.32, 1.296], [3.865, 3.68, 1.148], [7.449, 2.74, 4.609], [5.152, 4.331, 6.816], [5.452, 8.759, 2.648]], "N": [[6.035, 0.237, 6.892], [8.209, 9.124, 7.999], [3.695, 0.927, 7.128], [4.026, 5.291, 4.306], [8.575, 0.244, 5.453], [8.812, 1.475, 7.563], [3.8, 7.552, 2.717], [8.128, 0.678, 10.178], [4.027, 8.405, 7.946], [5.089, 7.546, 0.308]], "O": [[3.139, 5.648, 0.575], [7.645, 3.231, 9.235], [5.188, 4.252, 8.788], [4.826, 10.075, 9.489], [1.529, 6.57, 3.866], [7.66, 1.367, 3.113], [0.185, 5.609, 5.913], [0.935, 4.936, 8.503], [9.624, 2.66, 5.115], [9.958, 4.676, 3.517], [1.604, 0.216, 8.657], [10.118, 8.956, 9.959], [7.482, 9.011, 3.528], [6.372, 6.871, 3.669], [7.698, 8.12, 0.185], [6.251, 2.68, 6.18], [4.769, 0.901, 4.607], [1.577, 2.66, 7.645], [0.549, 2.287, 2.732], [10.098, 2.693, 9.653], [2.459, 3.369, 9.972], [2.439, 0.53, 3.286], [3.725, 5.752, 7.27], [1.595, 7.24, 7.456], [6.681, 6.919, 8.303], [4.945, 0.374, 2.138], [0.991, 0.78, 6.149], [1.236, 0.429, 1.009], [7.548, 7.534, 5.916], [5.137, 5.324, 1.973], [3.783, 2.776, 3.06], [6.94, 5.456, 0.128], [1.801, 3.642, 4.569], [3.318, 7.675, 5.44], [6.614, 4.317, 4.045], [9.176, 7.066, 3.974], [9.254, 6.646, 7.884], [3.945, 3.045, 5.778], [5.736, 3.01, 0.755], [2.568, 8.668, 0.013], [9.975, 10.148, 3.173]], "Si": [[7.954, 7.537, 7.492], [4.076, 8.61, 9.66], [6.627, 6.982, 9.941], [3.196, 7.257, 7.008], [0.104, 6.027, 4.34], [3.391, 3.712, 4.433], [4.704, 10.005, 7.813], [9.727, 1.333, 6.137], [3.977, 1.079, 3.223], [5.606, 5.389, 3.537], [0.438, 6.093, 7.447], [1.153, 3.362, 9.051], [4.145, 6.564, 1.409], [3.132, 6.82, 4.06], [7.726, 0.179, 7.01], [0.368, 3.295, 3.957], [4.997, 1.59, 6.099], [8.445, 0.106, 3.755], [6.372, 3.98, 9.868], [7.698, 7.564, 4.324], [0.979, 0.722, 2.556], [8.679, 1.975, 9.208], [8.536, 9.364, 9.699], [1.296, 9.679, 10.022], [2.042, 1.125, 7.382]]}}, "structure_relaxed_by_dft": {"cubic_cell_side_angstrom": 10.265, "positions_angstrom": {"Mg": [[3.294, 5.016, 9.032], [6.641, 1.336, 1.299], [3.873, 3.69, 1.118], [7.403, 2.703, 4.631], [5.117, 4.294, 6.878], [5.416, 8.783, 2.712]], "N": [[6.03, 0.223, 6.874], [8.205, 9.133, 8.006], [3.691, 0.922, 7.121], [4.02, 5.298, 4.276], [8.563, 0.258, 5.461], [8.8, 1.477, 7.57], [3.788, 7.571, 2.709], [8.139, 0.696, 10.18], [4.01, 8.403, 7.936], [5.084, 7.533, 0.289]], "O": [[3.138, 5.631, 0.604], [7.643, 3.246, 9.238], [5.182, 4.277, 8.849], [4.858, 10.063, 9.461], [1.521, 6.55, 3.856], [7.653, 1.343, 3.124], [0.171, 5.6, 5.905], [0.957, 4.939, 8.481], [9.639, 2.641, 5.109], [9.934, 4.659, 3.511], [1.615, 0.226, 8.671], [10.132, 8.953, 9.937], [7.486, 9.006, 3.555], [6.361, 6.873, 3.695], [7.695, 8.152, 0.182], [6.229, 2.678, 6.223], [4.789, 0.889, 4.593], [1.557, 2.647, 7.627], [0.549, 2.282, 2.715], [10.108, 2.697, 9.651], [2.478, 3.369, 9.936], [2.435, 0.526, 3.291], [3.722, 5.747, 7.259], [1.596, 7.23, 7.422], [6.693, 6.933, 8.313], [4.941, 0.391, 2.129], [0.982, 0.743, 6.162], [1.238, 0.428, 1.01], [7.546, 7.522, 5.929], [5.159, 5.352, 1.964], [3.779, 2.777, 3.048], [6.963, 5.478, 0.148], [1.794, 3.668, 4.553], [3.329, 7.673, 5.421], [6.621, 4.296, 4.013], [9.172, 7.045, 3.978], [9.258, 6.649, 7.883], [3.946, 3.034, 5.754], [5.765, 3.032, 0.788], [2.584, 8.676, 0.019], [9.975, 10.149, 3.176]], "Si": [[7.962, 7.549, 7.503], [4.085, 8.618, 9.649], [6.64, 6.994, 9.951], [3.197, 7.249, 6.987], [0.095, 6.0, 4.333], [3.391, 3.721, 4.424], [4.706, 9.992, 7.794], [9.729, 1.328, 6.155], [3.972, 1.089, 3.22], [5.616, 5.379, 3.525], [0.44, 6.093, 7.437], [1.162, 3.365, 9.031], [4.147, 6.568, 1.407], [3.121, 6.821, 4.045], [7.715, 0.182, 7.012], [0.363, 3.279, 3.951], [4.993, 1.573, 6.097], [8.451, 0.101, 3.774], [6.385, 4.001, 9.9], [7.697, 7.552, 4.333], [0.977, 0.719, 2.556], [8.682, 1.995, 9.21], [8.55, 9.384, 9.7], [1.307, 9.674, 10.023], [2.036, 1.114, 7.381]]}}, "run_times": ["a learned potential's quench at 7 K/ps in LAMMPS, 4 melts to a run, 4 runs (397 to 404 atoms): 4,763 to 5,815 s each on 4 vCPUs (AMD EPYC).", "a learned potential's quench of 6 small cells in LAMMPS (77 atoms): 238 s on 4 vCPUs (AMD EPYC).", "r²SCAN relaxation, 6 runs (77 to 83 atoms): 16 to 68 s each on 16 vCPUs (AMD EPYC, Intel Xeon).", "r²SCAN single point, 6 runs (77 to 83 atoms): 7 to 10 s each on 16 vCPUs (AMD EPYC).", "HSE06 single point, 6 runs (77 to 83 atoms): 14 to 21 s each on 16 vCPUs (AMD EPYC)."]}